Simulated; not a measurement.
{"formula": "CsCaHfF7", "space_group": "Cmcm", "property": "effective masses", "method": {"name": "r²SCAN without spin–orbit coupling or phonons, as the bare bands' conductivity masses, averaged over each edge's carriers at 300 K", "program": "The DFT code and BoltzTraP2 26.3.1", "known_error": "We have no test on bands as narrow as its holes', whose masses depend strongly on the functional, and whose real carriers often hop as small polarons, while in our tests the electrons' masses of 12 semiconductors were 8% off HSE06's."}, "notes": ["A carrier's mass is the harmonic mean over directions.", "The distance to the next band is the least at one k-point, among the states within 0.1 eV of the edge.", "A density-of-states mass gives the effective density of states at 300 K, and can lie under the conductivity mass where a band isn't parabolic.", "Values are capped at 50 mₑ. A heavier mass is only rough, and the interpolation's noise can make it far too light.", "Coordinates of k are in the reciprocal axes of the conventional cell.", "The remaining notes are on the crystal's structure and ground state.", "The gap of a halide in r²SCAN is typically 25 to 35% too narrow, by our tests."], "structure": {"cell": {"a": 6.869, "b": 11.378, "c": 8.607}, "sites": [["Cs", "4a", 0, 0, 0], ["Ca", "4c", 0, 0.3102, 0.25], ["Hf", "4c", 0, 0.692, 0.25], ["F", "4c", 0, 0.5121, 0.25], ["F", "8f", 0, 0.3016, 0.5155], ["F", "8g", 0.1752, 0.8429, 0.25], ["F", "8g", 0.2078, 0.1441, 0.25]], "relaxed_in": "r²SCAN", "starting_structure": "a guess, made by putting other elements into another crystal's structure, and relaxing or resizing it with learned potentials"}, "values": {"electron_mass_mₑ": 1.3, "electron_masses_by_direction_mₑ": {"along c": 1.2, "along b": 1.4, "along a": 1.4}, "electron_density_of_states_mass_mₑ": 1.1, "effective_density_of_conduction_states_at_300_K_per_cm3": 3e+19, "conduction_bottom_at": "Γ", "distance_to_the_next_conduction_band_eV": 0.13, "hole_mass_mₑ": 15, "hole_masses_by_direction_mₑ": {"along b": 8.6, "along a": 15, "along c": "over 50"}, "hole_density_of_states_mass_mₑ": 18, "effective_density_of_valence_states_at_300_K_per_cm3": 1.9e+21, "valence_top_at": "zone-boundary point k = (0, 1, 0)", "distance_to_the_next_valence_band_eV": 0.0}, "ground_state": {"method": "r²SCAN", "program": "dft", "energy_above_hull_meV_per_atom": 0, "magnetic_order": "none"}, "notes_on_the_results": {"notes": ["Holes, whose edge lies at the zone-boundary point k = (0, 1, 0): 8.60 mₑ along b, 15.1 along a and 89 along c, with a harmonic mean of 15.5. Their density-of-states mass, with all bands and valleys, is 17.7 mₑ. Two bands meet at the edge, to within 5 meV."]}, "run_times": {"this_property": ["r²SCAN single point with band energies, 5 runs (20 atoms, 36 k-points): from 8 s (bands at 130 k-points) to 28 s (bands at 320 k-points) on 16 vCPUs, summing to 1.7 min.", "r²SCAN single point with band energies (20 atoms, 36 k-points, bands at 14 k-points): 26 s on 4 vCPUs (Intel Xeon).", "BoltzTraP2, band interpolation and Boltzmann transport (20 atoms, 11 bands, 307 irreducible k-points): 13 s on 4 vCPUs (AMD EPYC).", "Together these used 29 vCPU-minutes."]}}